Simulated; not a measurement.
{"formula": "Rb3KCaCl6", "space_group": "R-3c", "property": "effective masses", "method": {"name": "r²SCAN+rVV10 without spin–orbit coupling or phonons, as the bare bands' conductivity masses, averaged over each edge's carriers at 300 K", "program": "The DFT code and BoltzTraP2 26.3.1", "known_error": "We have no test on bands as narrow as its holes', whose masses depend strongly on the functional, and whose real carriers often hop as small polarons, while in our tests the electrons' masses of 12 semiconductors were 8% off HSE06's."}, "notes": ["A carrier's mass is the harmonic mean over directions.", "The distance to the next band is the least at one k-point, among the states within 0.1 eV of the edge.", "Spin–orbit coupling splits a degenerate valence top, and can make the holes' density-of-states mass lighter.", "The remaining notes are on the crystal's structure and ground state.", "The gap of a halide in r²SCAN+rVV10 is typically 25 to 35% too narrow, by our tests."], "values": {"electron_mass_mₑ": 0.46, "electron_masses_by_direction_mₑ": {"in the ab plane": 0.47, "along c": 0.43}, "electron_density_of_states_mass_mₑ": 0.45, "effective_density_of_conduction_states_at_300_K_per_cm3": 7.5e+18, "conduction_bottom_at": "Γ", "distance_to_the_next_conduction_band_eV": 0.98, "hole_mass_mₑ": 18, "hole_masses_by_direction_mₑ": {"in the ab plane": 17, "along c": 20}, "hole_density_of_states_mass_mₑ": 20, "effective_density_of_valence_states_at_300_K_per_cm3": 2.3e+21, "valence_top_at": "Γ", "distance_to_the_next_valence_band_eV": 0.0}, "structure": {"cell": {"a": 12.491, "c": 15.159}, "sites": [["Rb", "18e", 0.3742, 0, 0.25], ["K", "6a", 0, 0, 0.25], ["Ca", "6b", 0, 0, 0], ["Cl", "36f", 0.0271, 0.1877, 0.3942]], "relaxed_in": "r²SCAN+rVV10", "starting_structure": "a guess, made by putting other elements into another crystal's structure, and relaxing or resizing it with learned potentials"}, "ground_state": {"method": "r²SCAN+rVV10", "program": "dft", "energy_above_hull_meV_per_atom": 0, "magnetic_order": "none"}, "notes_on_the_results": {"notes": ["Two bands meet at the valence top, to within 5 meV."]}, "run_times": {"this_property": ["r²SCAN+rVV10 single point with band energies, 5 runs (22 atoms, 3×3×3 k-mesh): from 5 s (bands at 16 k-points) to 71 s (bands at 320 k-points) on 16 vCPUs, summing to 3.6 min.", "BoltzTraP2, band interpolation and Boltzmann transport (22 atoms, 16 bands, 228 irreducible k-points): 5 s on 4 vCPUs (AMD EPYC).", "Together these used 58 vCPU-minutes."]}}